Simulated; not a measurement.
{"material": "P4/mbm Nb₃Si₂(110) on P-3m1 La₂O₃(0001)", "family": "metals on semiconductors and insulators", "design": {"substrate": "La2O3", "film": "Nb3Si2", "fit": 1}, "method": "One abrupt interface between two stoichiometric slabs in vacuum, at 0 K, with the film strained to the substrate. Indices are on the axes of each space group's standard setting. Each crystal was relaxed beforehand in r²SCAN+rVV10 in VASP. The learned potential PET-MAD ranked its faces and endings, and with D3 chose the arrangement, and but for magnetic metals and some other magnets set the film's thinning and inner displacements and each slab's far face, which DFT holds as they are. r²SCAN+rVV10 in our DFT code (PAW, 480 eV, dipole correction) relaxed up to 6 Å on each side of the interface, and the same atoms of each slab alone, for up to three pairs of endings. The values are those of the pair with the highest work of separation less the cost of its two cuts, which is the potential's less what the bare slabs gain in DFT. Band edges are those of the unstrained bulk crystals in HSE06, plus any spin–orbit shift from r²SCAN in VASP, lined up by the atoms' potentials in each slab's middle, and followed to the interface along any field there.", "check_against_measurements": {"summary": "The barriers were compared with published measurements on 249 pairs, whatever face was measured and with a pair's two barriers related by its measured gap, and were 0.45 eV off for electrons and 0.53 for holes (root mean square), with the largest misses on wide gaps. Their differences between two substrates under one metal beat predicting none, though for electrons only narrowly without the gaps of over 5 eV, but those between two metals on one substrate didn't: they were 0.44 eV off against 0.38, though 70% of those measured at 0.2 eV or more had the right sign. The works were compared with those of 62 pairs, mostly from liquid drops on ceramics or glass and then raised by 28% (the median by which the solid metals' calculated surface energies exceed their liquids' measured surface tensions), and were 0.76 J/m² too high on average, most of all on nitrides, SiC and diamond, and their differences were worse than predicting none (1.04 against 0.54 J/m²). The dipole is unchecked. Where two metals' barriers were calculated to differ by 0.65 eV or more, the measured difference was typically a third of that, so a ranking of metals is the calculation's, and may not hold in real contacts. The 25 electron barriers that were calculated at 0.6 eV or less, with 1.5 eV or more for holes, were 0.5 eV too low on average. About a fifth of the library was added after this comparison: most of its magnets, ordered alloys and semimetals, every crystal of over 24 atoms, and those with Pr, Nd or a noble gas. Eleven electron barriers with those metals, seven of them Cr's, were then 0.77 eV off, or 0.43 without Cr on BN, which was 2.2 eV too low. Three more were stopped unfinished.", "properties": {"electron barrier": {"bar": "missed, with an error in a change of substrate of 0.63 eV, against a bar of 0.40 and 1.31 for predicting no change", "least_change_taken_as_resolved": "0.65 eV"}, "hole barrier": {"bar": "missed, with an error in a change of substrate of 0.80 eV, against a bar of 0.40 and 1.71 for predicting no change", "least_change_taken_as_resolved": "0.8 eV"}}, "failed": {"a barrier's change between two metals on one substrate": "an error of 0.44 eV, against a bar of 0.40 and 0.38 for predicting no change", "work of separation": "an error in a change of 1.04 J/m², against a bar of 0.45 and 0.54 for predicting no change"}}, "known_limit": "Against measurements of liquid metals on crystals with a gap, this method's works of separation did worse than predicting no change. They are those of ideal, clean faces, and can be many times the measured ones, above all on diamond, SiC and nitrides.", "warnings": ["Nothing tests how far the two crystals would react in time, or whether this interface could be grown. Other faces, endings or oxygen contents can give very different values."], "caution": "Some of these results are doubtful; see the notes after them.", "substrate": {"formula": "La2O3", "space_group": "P-3m1", "lattice_lengths_A": [3.924, 3.924, 6.077], "face": "(0001)", "cells_in_the_ending": 1, "outer_planes_before_relaxing": "O, La at 0.7 Å, O at 2.1 Å", "on_the_relaxed_bare_face": "each element's outermost atom lies at a depth of 0.0 Å for O and 0.6 Å for La", "hse06_gap_eV": 5.27, "r2scan_rvv10_gap_without_spin_orbit_coupling_eV": 4.18, "spin_orbit_coupling_included": true, "bare_ionisation_energy_eV": 6.37, "bare_electron_affinity_eV": 1.09}, "film": {"formula": "Nb3Si2", "space_group": "P4/mbm", "lattice_lengths_A": [6.72, 6.72, 3.497], "face": "(110)", "cells_in_the_ending": 1, "outer_planes_before_relaxing": "Si, Nb at 0.4 Å, Nb₂ at 1.2 Å, Nb at 1.9 Å", "on_the_relaxed_bare_face": "each element's outermost atom lies at a depth of 0.0 Å for Si and 0.6 Å for Nb", "note": "The lattice lengths are the unstrained crystal's, and the bare levels the strained film's.", "bare_work_function_eV": 4.61}, "fit": "2 cells of Nb₃Si₂(110) on 5 of La₂O₃(0001), with [001] along [1-100], in 66.7 Å² and 135 atoms; the film is strained by +3.2% and −2.8% in the plane and +0.0% along its normal", "values": {"electron_barrier_eV": 1.19, "hole_barrier_eV": 4.08, "work_of_separation_J_per_m2": 2.01, "shortest_distance_across_A": 2.1, "interface_dipole_eV": 2.32}, "standard_errors": {}, "definitions": {"electron_barrier_eV": "The substrate's conduction edge less the Fermi level.", "hole_barrier_eV": "The Fermi level less the substrate's valence edge.", "work_of_separation_J_per_m2": "The energy to part the interface into two relaxed slabs, with the film still strained.", "shortest_distance_across_A": "The shortest distance between an atom of the substrate and one of the film.", "interface_dipole_eV": "How far joining raises the film's levels against the substrate's, from where a common vacuum level puts them."}, "search": ["the learned potential PET-MAD, with D3's dispersion, relaxed 32 placings of 3 pairs of endings, and has a work of separation of 2.34 J/m² for this one", "La₂O₃ ends, before relaxing and in one cell of its face, in O, La at 0.7 Å, O at 2.1 Å", "Nb₃Si₂ ends, before relaxing and in one cell of its face, in Si, Nb at 0.4 Å, Nb₂ at 1.2 Å, Nb at 1.9 Å"], "other_endings": ["in the same DFT with Nb₃Si₂ ending in Nb₂Si₂, Si at 1.2 Å, Nb at 1.6 Å, Nb₂ at 2.4 Å, which ranks 0.62 J/m² behind: electron barrier 2.08 eV, hole barrier 3.20 eV, dipole +1.31 eV and work of separation 1.38 J/m², with a bare work function of 4.48 eV for Nb₃Si₂ and Nb–O nearest across (its joined cell's furthest atom, of O, moved 1.03 Å)", "in the same DFT with Nb₃Si₂ ending in NbSi, Si at 1.2 Å, Nb at 1.6 Å, Nb₂ at 2.4 Å (the cut goes through a plane of Nb₂Si₂, and leaves it partly filled, with NbSi), which ranks 0.90 J/m² behind: electron barrier 2.35 eV, hole barrier 2.93 eV, dipole +1.07 eV and work of separation 1.12 J/m², with a bare work function of 4.51 eV for Nb₃Si₂ and Nb–O nearest across (its joined cell's furthest atom, of O, moved 0.95 Å; less sure, for the start of a reaction or of mixing)"], "bonding": "shortest distance across 2.10 Å (Nb–O, the film's atom first); contacts within 1.17 times their covalent radii and 0.7 Å of both atoms' shortest: Nb–O 12.0 per nm² at 2.10–2.43 Å, Si–La 6.0 per nm² at 2.99–3.04 Å", "structure": {"cell_A": [[0.0, 6.797, 0.0], [-9.81, -3.398, 0.0], [0.0, 0.0, 44.8]], "symbols": "O La O La O O La O La O O La O La O O La O La O O La O La O O La O La O O La O La O O La O La O O La O La O O La O La O O La O La O O La O La O O La O La O O La O La O O La O La O Nb Nb Si Si Si Nb Nb Nb Nb Si Nb Nb Si Si Si Nb Nb Nb Nb Si Nb Nb Si Si Si Nb Nb Nb Nb Si Nb Nb Si Si Si Nb Nb Nb Nb Si Nb Nb Si Si Si Nb Nb Nb Nb Si Nb Nb Si Si Si Nb Nb Nb Nb Si", "substrate_atoms": 75, "positions_from_the_learned_potential_A": [[-7.85, 2.26, 6.78], [-5.89, 1.13, 7.41], [-7.85, 0.01, 8.94], [-7.85, 2.26, 10.44], [-5.88, 1.13, 11.11], [-7.85, 2.27, 12.88], [-5.89, 1.13, 13.53], [-7.85, 0.0, 15.03], [-7.85, 2.27, 16.52], [-5.89, 1.13, 17.17], [-7.87, 2.2, 19.13], [-5.84, 1.14, 19.64], [-6.19, 0.98, 22.04], [-7.65, 2.54, 22.85], [-5.76, 2.6, 24.7], [-3.93, 2.26, 6.78], [-1.96, 1.13, 7.41], [-3.92, 0.01, 8.94], [-3.93, 2.26, 10.44], [-1.96, 1.13, 11.11], [-3.92, 2.27, 12.88], [-1.96, 1.13, 13.53], [-3.92, 0.0, 15.03], [-3.92, 2.27, 16.52], [-1.96, 1.13, 17.17], [-3.93, 2.25, 19.02], [-2.01, 1.16, 19.64], [-3.91, -0.3, 21.28], [-3.93, 2.14, 22.45], [-1.86, 2.61, 24.7], [-5.89, -1.14, 6.78], [-3.93, 4.53, 7.41], [-5.88, 3.4, 8.94], [-5.89, -1.13, 10.44], [-3.92, 4.53, 11.11], [-5.89, -1.13, 12.88], [-3.92, 4.53, 13.53], [-5.89, 3.4, 15.03], [-5.89, -1.13, 16.52], [-3.92, 4.53, 17.17], [-5.94, -1.09, 19.02], [-3.93, 4.58, 19.66], [-5.55, 3.59, 21.34], [-5.89, -1.17, 22.72], [-3.87, 4.55, 23.85], [-0.0, 2.26, 6.78], [-7.85, -2.27, 7.41], [-9.81, -3.39, 8.94], [-0.0, 2.26, 10.44], [-7.85, -2.26, 11.11], [-0.0, 2.27, 12.88], [-7.85, -2.27, 13.53], [0.0, 0.0, 15.03], [-0.0, 2.27, 16.52], [-7.85, -2.27, 17.17], [-9.78, -1.19, 19.13], [-7.77, -2.33, 19.61], [-1.62, 0.99, 22.03], [-0.15, 2.56, 22.83], [-8.06, -1.86, 21.91], [-1.96, 5.66, 6.78], [-0.0, 4.53, 7.41], [-1.96, 3.4, 8.94], [-1.96, 5.66, 10.44], [-9.81, 1.13, 11.11], [-1.96, 5.66, 12.88], [-0.0, 4.53, 13.53], [-1.96, 3.4, 15.03], [-1.96, 5.66, 16.52], [-0.0, 4.53, 17.17], [-1.9, 5.72, 19.03], [-0.08, 4.47, 19.61], [-2.29, 3.58, 21.29], [-1.98, 5.64, 22.64], [-9.56, 1.54, 21.91], [-2.01, 5.93, 37.62], [-5.59, -0.87, 37.63], [-0.11, 0.83, 38.02], [-7.5, -2.57, 38.01], [-3.8, 0.83, 36.82], [-8.71, 2.53, 36.31], [-6.25, 0.83, 35.55], [-1.35, 0.83, 35.55], [-3.8, -0.86, 34.77], [-8.71, -2.56, 34.38], [-7.01, 2.53, 33.18], [-0.59, 5.93, 33.18], [-5.03, 0.82, 33.18], [-2.57, 0.85, 33.18], [-8.7, -2.56, 31.98], [-3.8, -0.86, 31.55], [-1.35, 0.84, 30.81], [-6.25, 0.83, 30.8], [-8.71, 2.53, 30.09], [-3.8, 0.84, 29.63], [-2.13, 5.94, 28.46], [-5.48, -0.86, 28.47], [-0.16, 0.82, 28.43], [-7.46, -2.57, 28.47], [-3.8, 0.85, 27.23], [-8.72, 2.52, 26.9], [-6.17, 0.89, 25.97], [-1.43, 0.89, 25.96], [-3.82, -0.97, 25.45], [-8.76, -2.55, 25.01], [-2.01, 2.53, 37.62], [-5.59, 2.53, 37.63], [-0.11, 4.23, 38.02], [-7.5, 0.83, 38.01], [-3.8, 4.23, 36.82], [-8.71, -0.87, 36.31], [-6.25, 4.23, 35.55], [-1.35, 4.23, 35.55], [-3.8, 2.53, 34.77], [-8.71, 0.83, 34.38], [-7.01, -0.87, 33.18], [-0.59, 2.54, 33.18], [-5.03, 4.22, 33.18], [-2.57, 4.25, 33.18], [-8.7, 0.83, 31.98], [-3.8, 2.53, 31.55], [-1.35, 4.23, 30.81], [-6.25, 4.23, 30.8], [-8.71, -0.87, 30.08], [-3.8, 4.23, 29.66], [-2.1, 2.54, 28.47], [-5.49, 2.54, 28.47], [-0.14, 4.25, 28.47], [-7.44, 0.83, 28.43], [-3.8, 4.23, 27.3], [-8.7, -0.87, 26.95], [-6.32, 4.14, 26.09], [-1.29, 4.16, 26.08], [-3.8, 2.64, 25.46], [-8.61, 0.75, 25.0]], "relaxed_positions_A": [[-7.85, 2.26, 6.78], [-5.89, 1.13, 7.41], [-7.85, 0.01, 8.94], [-7.85, 2.26, 10.44], [-5.88, 1.13, 11.11], [-7.85, 2.27, 12.88], [-5.89, 1.13, 13.53], [-7.85, 0.0, 15.03], [-7.85, 2.27, 16.52], [-5.89, 1.13, 17.17], [-7.87, 2.19, 19.1], [-5.82, 1.15, 19.69], [-6.16, 1.0, 22.07], [-7.66, 2.56, 22.91], [-5.79, 2.62, 24.72], [-3.93, 2.26, 6.78], [-1.96, 1.13, 7.41], [-3.92, 0.01, 8.94], [-3.93, 2.26, 10.44], [-1.96, 1.13, 11.11], [-3.92, 2.27, 12.88], [-1.96, 1.13, 13.53], [-3.92, 0.0, 15.03], [-3.92, 2.27, 16.52], [-1.96, 1.13, 17.17], [-3.93, 2.24, 18.97], [-2.03, 1.16, 19.69], [-3.91, -0.32, 21.21], [-3.92, 2.19, 22.54], [-1.87, 2.64, 24.73], [-5.89, -1.14, 6.78], [-3.93, 4.53, 7.41], [-5.88, 3.4, 8.94], [-5.89, -1.13, 10.44], [-3.92, 4.53, 11.11], [-5.89, -1.13, 12.88], [-3.92, 4.53, 13.53], [-5.89, 3.4, 15.03], [-5.89, -1.13, 16.52], [-3.92, 4.53, 17.17], [-5.96, -1.07, 18.99], [-3.92, 4.58, 19.68], [-5.6, 3.61, 21.24], [-5.85, -1.16, 22.72], [-3.87, 4.44, 23.82], [-0.0, 2.26, 6.78], [-7.85, -2.27, 7.41], [-9.81, -3.39, 8.94], [-0.0, 2.26, 10.44], [-7.85, -2.26, 11.11], [0.0, 2.27, 12.88], [-7.85, -2.27, 13.53], [0.0, 0.0, 15.03], [0.0, 2.27, 16.52], [-7.85, -2.27, 17.17], [-9.78, -1.2, 19.1], [-7.75, -2.34, 19.64], [-1.65, 1.0, 22.06], [-0.15, 2.58, 22.86], [-8.08, -1.78, 21.88], [-1.96, 5.66, 6.78], [-0.0, 4.53, 7.41], [-1.96, 3.4, 8.94], [-1.96, 5.66, 10.44], [-9.81, 1.13, 11.11], [-1.96, 5.66, 12.88], [0.0, 4.53, 13.53], [-1.96, 3.4, 15.03], [-1.96, 5.66, 16.52], [0.0, 4.53, 17.17], [-1.89, 5.73, 18.98], [-0.09, 4.46, 19.64], [-2.22, 3.6, 21.2], [-1.97, 5.64, 22.68], [-9.55, 1.61, 21.89], [-2.04, 5.95, 37.72], [-5.62, -0.85, 37.73], [-0.13, 0.85, 38.12], [-7.52, -2.55, 38.11], [-3.83, 0.85, 36.92], [-8.74, 2.55, 36.41], [-6.28, 0.85, 35.65], [-1.38, 0.85, 35.65], [-3.83, -0.85, 34.87], [-8.73, -2.55, 34.48], [-7.04, 2.55, 33.28], [-0.62, 5.95, 33.28], [-5.06, 0.84, 33.28], [-2.59, 0.87, 33.28], [-8.73, -2.55, 32.08], [-3.83, -0.85, 31.65], [-1.37, 0.85, 30.91], [-6.28, 0.85, 30.9], [-8.73, 2.55, 30.17], [-3.83, 0.85, 29.7], [-2.15, 5.95, 28.52], [-5.51, -0.85, 28.52], [-0.2, 0.84, 28.52], [-7.48, -2.54, 28.55], [-3.82, 0.85, 27.26], [-8.75, 2.56, 27.03], [-6.2, 0.89, 26.02], [-1.44, 0.9, 26.01], [-3.84, -0.98, 25.5], [-8.77, -2.5, 25.09], [-2.04, 2.55, 37.72], [-5.62, 2.55, 37.73], [-0.13, 4.25, 38.12], [-7.52, 0.85, 38.11], [-3.83, 4.25, 36.92], [-8.74, -0.85, 36.41], [-6.28, 4.25, 35.65], [-1.38, 4.25, 35.65], [-3.83, 2.55, 34.87], [-8.73, 0.85, 34.48], [-7.04, -0.85, 33.28], [-0.62, 2.55, 33.28], [-5.06, 4.24, 33.28], [-2.59, 4.27, 33.28], [-8.73, 0.85, 32.08], [-3.83, 2.55, 31.65], [-1.37, 4.25, 30.91], [-6.28, 4.25, 30.9], [-8.74, -0.85, 30.17], [-3.83, 4.25, 29.73], [-2.13, 2.54, 28.53], [-5.52, 2.55, 28.53], [-0.18, 4.27, 28.55], [-7.46, 0.85, 28.52], [-3.82, 4.24, 27.36], [-8.72, -0.84, 27.06], [-6.36, 4.16, 26.09], [-1.3, 4.17, 26.1], [-3.83, 2.69, 25.5], [-8.67, 0.79, 25.09]], "largest_force_eV_per_A": 0.029}, "notes_on_the_results": {"warnings": ["The joined cell has rearranged, moving an atom of O in La₂O₃ by 2.2 Å, and another search could end elsewhere."]}, "run_times": ["structure search with the learned potential PET-MAD and D3 (135 atoms): 323 s on 16 vCPUs (AMD EPYC).", "r²SCAN+rVV10 potentials and edges of a bulk crystal in our DFT code (5 atoms): 6 s on 16 vCPUs (AMD EPYC).", "HSE06 band edges of a bulk crystal in our DFT code (5 atoms): 7 s on 16 vCPUs (AMD EPYC).", "r²SCAN+rVV10 relaxation of a slab in our DFT code, 7 runs (60 to 135 atoms): 42 to 982 s each on 16 vCPUs (AMD EPYC).", "r²SCAN+rVV10 single point of a slab in our DFT code, 7 runs (60 to 135 atoms): 34 to 467 s each on 16 vCPUs (AMD EPYC)."]}